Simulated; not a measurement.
{"property": "segregation of a dopant, solute or vacancy to a planar fault", "host": "SiC", "host_structure": "zinc-blende", "fault": "extrinsic stacking fault on (1 1 1)", "guest": "V on a site of Si, at a charge of +1", "series": ["Guests on sites of Si at the extrinsic stacking fault on (1 1 1) in zinc-blende SiC"], "definition": "A segregation energy is that of the cell with the guest at a site, less that with it at the reference, 11.6 Å from the fault's middle. A negative one means that the fault binds the guest. The cell has a uniform background of opposite charge, and no free carriers. The record is for this charge alone, which needn't be the stable one. The fault is polar: in r²SCAN an electron's potential energy steps by +0.253 eV across it, as the height rises towards the cation face. So a positive guest lies 0.253 eV higher anywhere below the fault, until free carriers screen the step. Its energies are shifted to count from the crystal on the other side, with the repeated cell's own field taken out. Every method takes r²SCAN's step, so they agree more than they otherwise would.", "method": "r²SCAN, with plane waves and PAW, in a fixed periodic cell of 240 sites, in which the faults lie 25 Å apart and the guest 10.7 Å from its images. The learned potential PET-MAD, which knows no charge, relaxed 24 starts, with the guest or its neighbours pushed off each site. r²SCAN relaxed every atom, from each ideal site, shaken and without symmetry. The plane waves faded out smoothly about a cutoff of 390 eV, with Gaussian smearing of 0.01 eV, and energies are taken to zero width. The k-mesh was 2×2×1, shifted off Γ. The DFT code's search for lower electronic states ran on each final structure, and included magnetic ones. HSE06 and PBEsol repeated the main sites as single points on r²SCAN's structures, at 390 and 390 eV. The structures were scaled by 1.000 for PBEsol, which brings the pure host to that functional's own volume. There is no spin–orbit coupling, and no vibration or temperature. Neighbours are listed out to 2.30 Å, or to 1.22 times the nearest one's distance if that is more.", "known_errors": "No segregation energy has been checked against a measurement. Wider or longer cells moved ten guests' energies by 0.003 eV (3%) on average, and at most by 0.019. A search with about three times the starts, and harder shakes, changed one of 32 cases drawn at random by over 0.01 eV: an interstitial H, by 0.08. None of those guests had a lone pair.", "segregation_energy_on_the_site_nearest_the_fault's_middle_eV": {"r2SCAN": 0.178, "HSE06": 0.188, "PBEsol": 0.204}, "agreement": "The methods agree on the sign. They span 0.026, or 14% of their mean size.", "lowest_site_near_the_fault": {"height_ang": 4.09, "segregation_energy_eV": {"r2SCAN": 0.052, "HSE06": 0.056, "PBEsol": 0.078}}, "sites": [{"height_ang": -0.95, "segregation_energy_eV": {"r2SCAN": 0.178, "HSE06": 0.188, "PBEsol": 0.204}, "r2SCAN": {"without_the_guest": {"stacking": "cubic", "neighbours_ang": "4 C at 1.885", "bader_charge_e": 2.9}, "neighbours_ang": "4 C at 1.924", "move_off_the_site_ang": 0.04, "bader_charge_e": 1.72, "gap_on_a_mesh_that_misses_the_band_edges_eV": 1.28}}, {"height_ang": 1.57, "segregation_energy_eV": {"r2SCAN": 0.128, "HSE06": 0.119, "PBEsol": 0.141}, "r2SCAN": {"without_the_guest": {"stacking": "hexagonal", "neighbours_ang": "3 C at 1.888, 1 C at 1.893", "bader_charge_e": 2.88}, "neighbours_ang": "1 C at 1.907, 3 C at 1.924", "move_off_the_site_ang": 0.0, "bader_charge_e": 1.7, "gap_on_a_mesh_that_misses_the_band_edges_eV": 1.37}}, {"height_ang": -3.47, "segregation_energy_eV": {"r2SCAN": 0.234}, "r2SCAN": {"without_the_guest": {"stacking": "hexagonal", "neighbours_ang": "3 C at 1.888, 1 C at 1.893", "bader_charge_e": 2.88}, "neighbours_ang": "1 C at 1.907, 3 C at 1.923", "move_off_the_site_ang": 0.01, "bader_charge_e": 1.7, "gap_on_a_mesh_that_misses_the_band_edges_eV": 1.25}}, {"height_ang": 4.09, "segregation_energy_eV": {"r2SCAN": 0.052, "HSE06": 0.056, "PBEsol": 0.078}, "r2SCAN": {"without_the_guest": {"stacking": "cubic", "neighbours_ang": "4 C at 1.885", "bader_charge_e": 2.9}, "neighbours_ang": "3 C at 1.923, 1 C at 1.928", "move_off_the_site_ang": 0.04, "bader_charge_e": 1.72, "gap_on_a_mesh_that_misses_the_band_edges_eV": 1.4}}, {"height_ang": -11.01, "segregation_energy_eV": {"r2SCAN": 0.253}, "r2SCAN": {"without_the_guest": {"stacking": "cubic", "neighbours_ang": "4 C at 1.886", "bader_charge_e": 2.89}, "neighbours_ang": "4 C at 1.919", "move_off_the_site_ang": 0.0, "bader_charge_e": 1.7, "gap_on_a_mesh_that_misses_the_band_edges_eV": 1.25}}, {"height_ang": 11.64, "role": "the reference", "stands_at_eV": 0.0, "r2SCAN": {"without_the_guest": {"stacking": "cubic", "neighbours_ang": "4 C at 1.886", "bader_charge_e": 2.89}, "neighbours_ang": "4 C at 1.920", "move_off_the_site_ang": 0.0, "bader_charge_e": 1.7, "gap_on_a_mesh_that_misses_the_band_edges_eV": 1.29}}], "clean_fault_r2SCAN": {"energy_mJ_per_m2": -1.5, "expansion_along_the_normal_ang": 0.015, "volume_for_each_site_ang3": 10.34}, "perfect_crystal_r2SCAN": {"space_group": "F-43m (216)", "unstrained_cell_to_which_the_indices_refer": {"a_ang": 4.356, "b_ang": 4.356, "c_ang": 4.356, "alpha": 90.0, "beta": 90.0, "gamma": 90.0}, "bulk_modulus_at_fixed_shape_and_sites_GPa": 227, "unstrained_gap_eV": 1.72}, "structures_r2SCAN": {"about": "The atoms are those nearest the guest, in Å from it, with z along the fault's normal.", "cell_ang": [[9.241, -5.336, 0.0], [0.0, 10.671, 0.0], [0.0, 0.0, 25.167]], "at_a_height_of_-0.95_ang": ["V 0.000 0.000 0.000", "C -1.582 -0.914 -0.600", "C 1.582 -0.913 -0.600", "C 0.000 1.827 -0.600", "C 0.000 0.000 1.927", "Si -1.549 -0.894 -2.506", "Si 1.549 -0.894 -2.507", "Si 0.000 1.788 -2.507", "Si 1.565 2.682 0.051", "Si 3.105 0.014 0.051", "Si -1.540 -2.696 0.051", "Si 1.540 -2.696 0.051", "Si -3.105 0.014 0.051", "Si -1.565 2.682 0.051", "C 0.000 0.000 -3.107", "Si -1.562 0.902 2.562", "Si 1.562 0.902 2.562", "Si 0.000 -1.804 2.562"], "at_the_reference": ["V 0.000 0.000 0.000", "C 1.568 0.905 -0.639", "C 0.000 -1.810 -0.639", "C -1.567 0.905 -0.639", "C 0.000 0.000 1.921", "Si -1.564 -2.678 0.012", "Si -3.101 -0.016 0.012", "Si -1.537 2.694 0.012", "Si 1.537 2.694 0.012", "Si 3.102 -0.016 0.012", "Si 1.565 -2.678 0.012", "Si 1.538 0.888 -2.549", "Si -1.564 -0.903 2.528", "Si 1.564 -0.903 2.528", "Si 0.000 -1.777 -2.549", "Si 0.000 1.806 2.528", "Si -1.539 0.888 -2.549"]}, "run_times": ["r²SCAN relaxation of the perfect crystal, in the DFT code (2 atoms): 8 s on 8 vCPUs (AMD EPYC).", "r²SCAN relaxation of a fault, with single points of it and of the perfect crystal, in the DFT code, 2 runs (20 to 38 atoms): 52 to 78 s each on 16 vCPUs (AMD EPYC, Intel Xeon 6975P-C).", "a search of a guest's sites and forms on the learned potential PET-MAD (240 atoms): 160 s on 16 vCPUs (AMD EPYC).", "r²SCAN runs of the wide cell without a guest, in the DFT code, 2 runs (240 atoms): 20 to 117 s each on 16 vCPUs (AMD EPYC 9755, Intel Xeon).", "r²SCAN relaxation and single point of a guest at one site, in the DFT code, 6 runs (240 atoms): 148 to 631 s each on 16 vCPUs (AMD EPYC, Intel Xeon).", "HSE06 single points on r²SCAN's structures, in the DFT code (240 atoms): 50 s on one H100.", "PBEsol search for the perfect crystal's volume, in the DFT code (2 atoms): 3 s on 8 vCPUs (AMD EPYC).", "PBEsol single points on r²SCAN's structures, in the DFT code, 4 runs (240 atoms): 88 to 176 s each on 16 vCPUs (AMD EPYC, Intel Xeon)."]}